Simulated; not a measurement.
{"material": "F-43m GaN(100) on P4₂/mnm GeO₂(100)", "family": "junctions of semiconductors and insulators", "design": {"substrate": "GeO2", "film": "GaN F-43m", "fit": 1}, "method": "One abrupt interface between two stoichiometric slabs in vacuum, at 0 K, with the film strained to the substrate. Indices are on the axes of each space group's standard setting. Each crystal was relaxed beforehand in r²SCAN+rVV10 in VASP. The learned potential PET-MAD ranked its faces and endings, and with D3 chose the arrangement, and but for magnetic metals and some other magnets set the film's thinning and inner displacements and each slab's far face, which DFT holds as they are. r²SCAN+rVV10 in our DFT code (PAW, 480 eV, dipole correction) relaxed up to 6 Å on each side of the interface, and the same atoms of each slab alone, for up to three pairs of endings. The values are those of the pair with the highest work of separation less the cost of its two cuts, which is the potential's less what the bare slabs gain in DFT. Band edges are those of the unstrained bulk crystals in HSE06, plus any spin–orbit shift from r²SCAN in VASP, lined up by the atoms' potentials in each slab's middle, and followed to the interface along any field there.", "check_against_measurements": {"summary": "The valence offsets were compared with published measurements on 103 pairs, whatever face was measured, and the conduction offsets on 40, many of them derived from measured gaps. They were 0.91 and 0.93 eV off (root mean square). Half of the valence offsets were within 0.38 eV, but 19 missed by over 1 eV, and the worst by 3.9 eV. Sorted afterwards, those with a face that is said to be made neutral by a partly filled plane, or with a warning of a field, did no better than predicting no change, and those with a gap of over 6 eV were about 1.2 eV off. The work and the dipole are unchecked. About a fifth of the library was added after this comparison: most of its magnets, ordered alloys and semimetals, every crystal of over 24 atoms, and those with Pr, Nd or a noble gas.", "properties": {"valence offset": {"bar": "missed, with a mean error in a change of 0.92 eV, against a bar of 0.35 and 1.76 for predicting no change", "least_change_taken_as_resolved": "0.95 eV"}, "conduction offset": {"bar": "missed, with a mean error in a change of 0.70 eV, against a bar of 0.35 and 1.42 for predicting no change", "least_change_taken_as_resolved": "0.95 eV"}}}, "known_limit": "Our DFT code often warns that a k-mesh, which is shifted off Γ, lacks the crystal's symmetry. For 107 bulk crystals with that warning, the HSE06 gaps were within 0.1 eV of VASP's. Its effect on the slabs is untested.", "warnings": ["Nothing tests how far the two crystals would react in time, or whether this interface could be grown. Other faces, endings or oxygen contents can give very different values."], "caution": "Some of these results are doubtful; see the notes after them.", "substrate": {"formula": "GeO2", "space_group": "P4_2/mnm", "lattice_lengths_A": [4.4, 4.4, 2.875], "face": "(100)", "cells_in_the_ending": 1, "outer_planes_before_relaxing": "O, Ge at 0.9 Å, O at 1.7 Å, O at 2.2 Å", "on_the_relaxed_bare_face": "each element's outermost atom lies at a depth of 0.0 Å for O and 1.0 Å for Ge", "hse06_gap_eV": 3.75, "r2scan_rvv10_gap_without_spin_orbit_coupling_eV": 2.51, "spin_orbit_coupling_included": true, "bare_ionisation_energy_eV": 9.57, "bare_electron_affinity_eV": 5.82}, "film": {"formula": "GaN", "space_group": "F-43m", "lattice_lengths_A": [4.497, 4.497, 4.497], "face": "(100)", "cells_in_the_ending": 2, "outer_planes_before_relaxing": "N, Ga₂ at 1.1 Å, N₂ at 2.2 Å", "on_the_relaxed_bare_face": "each element's outermost atom lies at a depth of 0.0 Å for N and 1.2 Å for Ga", "note": "The lattice lengths are the unstrained crystal's, and the bare levels the strained film's.", "hse06_gap_eV": 3.0, "r2scan_rvv10_gap_without_spin_orbit_coupling_eV": 2.14, "spin_orbit_coupling_included": true, "bare_ionisation_energy_eV": 9.21, "bare_electron_affinity_eV": 6.21}, "fit": "4 cells of GaN(100) on 3 of GeO₂(100), with [010] along [010], in 37.9 Å² and 144 atoms; the film is strained by −2.2% and −4.1% in the plane and +3.3% along its normal", "values": {"valence_offset_eV": 1.22, "conduction_offset_eV": 0.48, "work_of_separation_J_per_m2": 3.12, "shortest_distance_across_A": 1.81, "interface_dipole_eV": 0.86, "alignment": "staggered (type II), with the lower conduction edge in GeO₂ and the higher valence edge in GaN"}, "standard_errors": {}, "definitions": {"valence_offset_eV": "The film's valence edge less the substrate's.", "conduction_offset_eV": "The film's conduction edge less the substrate's.", "work_of_separation_J_per_m2": "The energy to part the interface into two relaxed slabs, with the film still strained.", "shortest_distance_across_A": "The shortest distance between an atom of the substrate and one of the film.", "interface_dipole_eV": "How far joining raises the film's levels against the substrate's, from where a common vacuum level puts them."}, "search": ["the learned potential PET-MAD, with D3's dispersion, relaxed 32 placings of 2 pairs of endings, and has a work of separation of 2.81 J/m² for this one", "GeO₂ ends, before relaxing and in one cell of its face, in O, Ge at 0.9 Å, O at 1.7 Å, O at 2.2 Å", "GaN(100) is made neutral by a partly filled outer plane, and ends, before relaxing and in 2 cells of its face, in N, Ga₂ at 1.1 Å, N₂ at 2.2 Å"], "other_endings": ["in the same DFT with GaN ending in Ga, N₂ at 1.1 Å, Ga₂ at 2.2 Å, which ranks 1.65 J/m² behind: valence offset +1.50 eV, conduction offset +0.75 eV, dipole −2.89 eV and work of separation 1.22 J/m², with a bare ionisation energy of 5.19 eV for GaN and Ga–O nearest across (its joined cell's furthest atom, of Ge, moved 1.80 Å; less sure, for a field in a slab, next to no gap in the joined cell, a rearranged joined cell and the start of a reaction or of mixing)"], "bonding": "shortest distance across 1.81 Å (N–Ge, the film's atom first); contacts within 1.17 times their covalent radii and 0.7 Å of both atoms' shortest: N–Ge 5.3 per nm² at 1.81–1.83 Å, Ga–O 10.5 per nm² at 1.93–2.01 Å", "structure": {"cell_A": [[0.0, 4.4, 0.0], [-8.626, 0.0, 0.0], [0.0, 0.0, 51.84]], "symbols": "O Ge O O Ge O O Ge O O Ge O O Ge O O Ge O O Ge O O Ge O O Ge O O Ge O O Ge O O Ge O O Ge O O Ge O O Ge O O Ge O O Ge O O Ge O O Ge O O Ge O O Ge O O Ge O O Ge O O Ge O N Ga Ga N N Ga Ga N N Ga Ga N N Ga Ga N N Ga Ga N N Ga Ga N N Ga Ga N N Ga Ga N N Ga Ga N N Ga Ga N N Ga Ga N N Ga Ga N N Ga Ga N N Ga Ga N N Ga Ga N N Ga Ga N N Ga Ga N N Ga Ga N", "substrate_atoms": 72, "positions_from_the_learned_potential_A": [[-5.75, 1.6, 6.58], [-4.31, 2.12, 7.55], [-5.75, 3.2, 8.32], [-4.31, 0.92, 8.94], [-5.75, 0.0, 9.75], [-4.31, 3.54, 10.6], [-5.75, 1.34, 11.1], [-4.31, 2.2, 11.95], [-5.75, 3.06, 12.81], [-4.31, 0.86, 13.3], [-5.75, 0.0, 14.15], [-4.31, 3.54, 15.01], [-5.75, 1.34, 15.5], [-4.31, 2.2, 16.35], [-5.75, 3.06, 17.21], [-4.31, 0.86, 17.7], [-5.75, 0.0, 18.55], [-4.3, 3.56, 19.42], [-5.75, 1.34, 19.84], [-4.29, 2.19, 20.69], [-5.75, 2.99, 21.49], [-4.38, 0.88, 22.05], [-5.76, 4.25, 22.71], [-4.46, 3.59, 23.81], [-2.88, 1.6, 6.58], [-1.44, 2.12, 7.55], [-2.88, 3.2, 8.32], [-1.44, 0.92, 8.94], [-2.88, 0.0, 9.75], [-1.44, 3.54, 10.6], [-2.88, 1.34, 11.1], [-1.44, 2.2, 11.95], [-2.88, 3.06, 12.81], [-1.44, 0.86, 13.3], [-2.88, 0.0, 14.15], [-1.44, 3.54, 15.01], [-2.88, 1.34, 15.5], [-1.44, 2.2, 16.35], [-2.88, 3.06, 17.21], [-1.44, 0.86, 17.7], [-2.88, 0.0, 18.55], [-1.44, 3.56, 19.44], [-2.84, 1.35, 19.95], [-1.43, 2.26, 20.86], [-2.89, 3.07, 21.71], [-1.42, 0.83, 22.2], [-2.97, 0.16, 23.02], [-1.29, 3.66, 24.27], [-0.0, 1.6, 6.58], [-7.19, 2.12, 7.55], [-8.63, 3.2, 8.32], [-7.19, 0.92, 8.94], [-8.63, 0.0, 9.75], [-7.19, 3.54, 10.6], [-0.0, 1.34, 11.1], [-7.19, 2.2, 11.95], [0.0, 3.06, 12.81], [-7.19, 0.86, 13.3], [0.0, 0.0, 14.15], [-7.19, 3.54, 15.01], [0.0, 1.34, 15.5], [-7.19, 2.2, 16.35], [0.0, 3.06, 17.21], [-7.19, 0.86, 17.7], [0.0, 0.0, 18.55], [-7.2, 3.55, 19.42], [-0.04, 1.36, 19.91], [-7.23, 2.17, 20.71], [-8.6, 3.05, 21.73], [-7.15, 0.82, 22.0], [-8.56, 0.17, 23.14], [-6.94, 3.63, 23.88], [-1.41, 1.43, 45.26], [-6.52, 0.39, 44.03], [-0.37, 2.26, 44.03], [-1.29, 3.53, 42.88], [-7.78, 1.32, 42.87], [-2.39, 2.44, 41.71], [-0.22, 0.22, 41.7], [-1.31, 1.33, 40.56], [-7.77, 3.53, 40.55], [-2.39, 0.23, 39.4], [-0.23, 2.43, 39.4], [-1.31, 3.53, 38.24], [-7.78, 1.33, 38.24], [-6.7, 2.43, 37.07], [-0.23, 0.23, 37.07], [-1.31, 1.33, 35.91], [-7.78, 3.53, 35.91], [-6.7, 0.23, 34.75], [-0.23, 2.43, 34.75], [-1.31, 3.53, 33.59], [-7.78, 1.33, 33.59], [-2.39, 2.43, 32.43], [-0.23, 0.23, 32.43], [-1.31, 1.33, 31.27], [-7.78, 3.53, 31.27], [-6.68, 0.22, 30.11], [-0.21, 2.43, 30.12], [-1.31, 3.54, 29.01], [-7.72, 1.35, 28.97], [-6.68, 2.43, 27.72], [-0.2, 0.23, 27.89], [-1.28, 1.37, 26.83], [-7.84, 3.53, 26.66], [-2.27, 0.26, 25.69], [-0.39, 2.46, 25.5], [-8.11, 1.32, 24.46], [-5.72, 1.43, 45.26], [-2.21, 0.39, 44.03], [-4.69, 2.26, 44.03], [-5.61, 3.53, 42.88], [-3.46, 1.32, 42.87], [-6.7, 2.44, 41.71], [-4.53, 0.22, 41.7], [-5.62, 1.33, 40.56], [-3.46, 3.53, 40.55], [-6.7, 0.23, 39.4], [-4.54, 2.43, 39.4], [-5.62, 3.53, 38.24], [-3.46, 1.33, 38.24], [-2.39, 2.43, 37.07], [-4.54, 0.23, 37.07], [-5.62, 1.33, 35.91], [-3.46, 3.53, 35.91], [-2.39, 0.23, 34.75], [-4.54, 2.43, 34.75], [-5.62, 3.53, 33.59], [-3.46, 1.33, 33.59], [-6.7, 2.43, 32.43], [-4.54, 0.23, 32.43], [-5.62, 1.33, 31.27], [-3.46, 3.53, 31.27], [-2.41, 0.25, 30.13], [-4.56, 2.44, 30.1], [-5.62, 3.54, 28.9], [-3.52, 1.31, 28.96], [-2.42, 2.44, 27.89], [-4.56, 0.23, 27.71], [-5.6, 1.35, 26.45], [-3.44, 3.48, 26.63], [-6.94, 0.34, 25.49], [-4.31, 2.35, 25.27], [-3.01, 1.34, 24.42]], "relaxed_positions_A": [[-5.75, 1.6, 6.58], [-4.31, 2.12, 7.55], [-5.75, 3.2, 8.32], [-4.31, 0.92, 8.94], [-5.75, 0.0, 9.75], [-4.31, 3.54, 10.6], [-5.75, 1.34, 11.1], [-4.31, 2.2, 11.95], [-5.75, 3.06, 12.81], [-4.31, 0.86, 13.3], [-5.75, 0.0, 14.15], [-4.31, 3.54, 15.01], [-5.75, 1.34, 15.5], [-4.31, 2.2, 16.35], [-5.75, 3.06, 17.21], [-4.31, 0.86, 17.7], [-5.75, 0.0, 18.55], [-4.3, 3.55, 19.4], [-5.75, 1.34, 19.84], [-4.29, 2.18, 20.69], [-5.75, 3.0, 21.48], [-4.38, 0.87, 22.05], [-5.76, 4.25, 22.71], [-4.45, 3.57, 23.79], [-2.88, 1.6, 6.58], [-1.44, 2.12, 7.55], [-2.88, 3.2, 8.32], [-1.44, 0.92, 8.94], [-2.88, 0.0, 9.75], [-1.44, 3.54, 10.6], [-2.88, 1.34, 11.1], [-1.44, 2.2, 11.95], [-2.88, 3.06, 12.81], [-1.44, 0.86, 13.3], [-2.88, 0.0, 14.15], [-1.44, 3.54, 15.01], [-2.88, 1.34, 15.5], [-1.44, 2.2, 16.35], [-2.88, 3.06, 17.21], [-1.44, 0.86, 17.7], [-2.88, 0.0, 18.55], [-1.44, 3.55, 19.43], [-2.84, 1.35, 19.93], [-1.43, 2.25, 20.85], [-2.89, 3.07, 21.69], [-1.42, 0.83, 22.17], [-2.96, 0.14, 23.02], [-1.31, 3.65, 24.22], [-0.0, 1.6, 6.58], [-7.19, 2.12, 7.55], [-8.63, 3.2, 8.32], [-7.19, 0.92, 8.94], [-8.63, 0.0, 9.75], [-7.19, 3.54, 10.6], [-0.0, 1.34, 11.1], [-7.19, 2.2, 11.95], [0.0, 3.06, 12.81], [-7.19, 0.86, 13.3], [0.0, 0.0, 14.15], [-7.19, 3.54, 15.01], [0.0, 1.34, 15.5], [-7.19, 2.2, 16.35], [0.0, 3.06, 17.21], [-7.19, 0.86, 17.7], [0.0, 0.0, 18.55], [-7.2, 3.55, 19.41], [-0.04, 1.37, 19.9], [-7.23, 2.17, 20.71], [-8.6, 3.04, 21.72], [-7.15, 0.82, 21.99], [-8.57, 0.16, 23.12], [-6.95, 3.62, 23.86], [-1.42, 1.42, 45.25], [-6.53, 0.38, 44.02], [-0.38, 2.25, 44.02], [-1.31, 3.52, 42.87], [-7.79, 1.31, 42.86], [-2.4, 2.43, 41.71], [-0.23, 0.21, 41.69], [-1.32, 1.32, 40.55], [-7.79, 3.52, 40.55], [-2.4, 0.22, 39.39], [-0.24, 2.42, 39.39], [-1.32, 3.52, 38.23], [-7.79, 1.32, 38.23], [-6.71, 2.42, 37.07], [-0.24, 0.22, 37.07], [-1.32, 1.32, 35.91], [-7.79, 3.52, 35.91], [-6.71, 0.22, 34.74], [-0.24, 2.42, 34.74], [-1.32, 3.52, 33.58], [-7.79, 1.32, 33.58], [-2.4, 2.42, 32.42], [-0.24, 0.22, 32.42], [-1.32, 1.32, 31.26], [-7.79, 3.52, 31.26], [-6.69, 0.21, 30.1], [-0.22, 2.41, 30.11], [-1.33, 3.53, 29.0], [-7.73, 1.34, 28.95], [-6.7, 2.42, 27.71], [-0.21, 0.22, 27.88], [-1.29, 1.36, 26.81], [-7.86, 3.51, 26.65], [-2.28, 0.24, 25.68], [-0.41, 2.45, 25.47], [-8.12, 1.32, 24.43], [-5.73, 1.42, 45.25], [-2.22, 0.38, 44.02], [-4.7, 2.25, 44.02], [-5.62, 3.52, 42.87], [-3.47, 1.31, 42.86], [-6.72, 2.43, 41.71], [-4.55, 0.21, 41.69], [-5.63, 1.32, 40.55], [-3.47, 3.52, 40.55], [-6.71, 0.22, 39.39], [-4.56, 2.42, 39.39], [-5.63, 3.52, 38.23], [-3.48, 1.32, 38.23], [-2.4, 2.42, 37.07], [-4.56, 0.22, 37.07], [-5.63, 1.32, 35.91], [-3.48, 3.52, 35.91], [-2.4, 0.22, 34.74], [-4.56, 2.42, 34.74], [-5.63, 3.52, 33.58], [-3.48, 1.32, 33.58], [-6.71, 2.42, 32.42], [-4.56, 0.22, 32.42], [-5.63, 1.32, 31.26], [-3.48, 3.52, 31.26], [-2.42, 0.23, 30.12], [-4.58, 2.43, 30.09], [-5.63, 3.52, 28.89], [-3.53, 1.29, 28.95], [-2.43, 2.43, 27.88], [-4.57, 0.22, 27.7], [-5.61, 1.34, 26.44], [-3.45, 3.46, 26.62], [-6.96, 0.34, 25.47], [-4.31, 2.33, 25.27], [-3.01, 1.33, 24.41]], "largest_force_eV_per_A": 0.05}, "notes_on_the_results": {"warnings": ["Alone, the slab of GaN has states deep in its gap, as a face that isn't fully reconstructed does. Its bare levels, the dipole and the work may therefore be far from a real surface's, and so may the line-up where the crystals hardly bond."]}, "run_times": ["structure search with the learned potential PET-MAD and D3 (144 atoms): 289 s on 16 vCPUs (Intel Xeon).", "r²SCAN+rVV10 potentials and edges of a bulk crystal in our DFT code, 2 runs (2 to 6 atoms): 4 to 6 s each on 16 vCPUs (AMD EPYC).", "HSE06 band edges of a bulk crystal in our DFT code, 2 runs (2 to 6 atoms): 4 to 5 s each on 16 vCPUs (AMD EPYC).", "r²SCAN+rVV10 relaxation of a slab in our DFT code, 5 runs (72 to 144 atoms): 61 to 775 s each on 16 vCPUs (AMD EPYC, Intel Xeon).", "r²SCAN+rVV10 single point of a slab in our DFT code, 5 runs (72 to 144 atoms): 57 to 471 s each on 16 vCPUs (AMD EPYC)."]}